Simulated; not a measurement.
{"series": "Thermal ALD on θ-CuAl₂(001) from Cu(P(CH3)3)(acac)", "what_changes": "the co-reactant", "about": "These values are gathered from the members' own records, and the series may have further members that aren't given here. A pair of members is compared in the methods that have both. The methods disagree on it if two put it in opposite orders, each by more than any stated margin, and it's otherwise too close to tell if one is within that margin. Signs are counted likewise. A percentage is null where the mean size is within the margin. Agreement between methods doesn't show that they're right.", "quantities": [{"quantity": "the width of the film's window of self-limited growth up to 400 °C, in K (25 for each temperature in it)", "methods_and_checks": ["Our own mean-field simulations of thermal ALD on one face of the film, every 25 °C from 50 to 650 °C, with rate constants from plane-wave DFT: rev-vdW-DF2's structures and vibrations, and each functional's single points. Doses are 10 Pa of the precursor for 2 s and 100 Pa of each co-reactant for 10 s. optB88-vdW is close kin to rev-vdW-DF2, and RPBE has no dispersion, which can give a molecule a false barrier to landing. The model has only the film's own surface and buries free carbon only where a quantity says so, so it can miss the decomposition that ends a real window. It assumes that by-products never return, so that an uphill cycle can run, that a dose of Si or B limits itself, and that just one layer of a compound film can react in a cycle, and mixes freely. It also assumes that H and a co-reactant's own species don't crowd the precursor's, though in DFT's layers they do. Many windows rest on that, so a note gives rev-vdW-DF2's value with shared crowding where it differs. Each cycle has its own list of steps, whose choice can change a carbon-bearing precursor's growth hundreds of times, and decide whether there is any. A full layer can jam, since a step's products need their whole size in it, which can give a false lack of growth. Growth can be very sensitive to those sizes: making one residue 7% smaller cut one cycle's a hundredfold, and giving fragments that differ only in H their own sizes, in place of one, moved some onsets by over 200 K, in several functionals alike. Growth counts as the film's where it's near its composition, the precursor doesn't go on depositing with its residues, and no one foreign solid stays favoured, with over one atom a nm² of its foreign elements on the face, through all the doses (in unlimited growth, the precursor's) of the last cycle, or of most of the last ones where they swing. One usually is after some dose, so a real film may be impure. Growth doesn't count as self-limited where a longer dose of the precursor, or of a co-reactant with Al or Zn, was found to raise the deposit steeply, to several layers. All four functionals put every checked deposition from a halide, a carbonyl or RuO4 too far uphill, by about half of its enthalpy's mean size, so a lack of growth, or etching, may be false even where they agree. This model missed our pass mark against published processes (70% of each outcome right, and temperatures within 50 K, better than guessing their median and 75% in order). So did an earlier version, whose cases guided its changes. It ran at its own doses, on flat faces, and is fitted to no case, but wasn't built blind to any. Growth counted, self-limited or not, at any temperature that the paper tried, unless one foreign solid stayed favoured. The figures are rev-vdW-DF2's. Its new cases are too few for a pass. Of 6 processes that grew the metal, it grew it in 3, but all of those are just old cases with one more dose. In 6 that grew an oxide or a nitride, it grew no metal, but nothing else either. For 7 precursors, its temperatures of decomposition were a mean 219 K from the published ones (42% of the absolute temperature; +162 K with its sign), or 120 K (23%; +40 K) if their carbon can become graphite, against 85 K for guessing their median. Many of the published ones are only upper bounds, and one is disputed. On the old cases, which are no test of the changes, it grew the metal in 19 of the 24 that did (RPBE in 4, and rev-vdW-DF2 in 2 if every adsorbate crowds every other), and wrongly in 3 of the 11 that didn't. It was off by 78 K (16%; +58 K) in 18 lowest reported temperatures of growth, against 47 K for guessing, and by 267 K (50%; +255 K) in 8 of decomposition, or 126 K (24%; +37 K) with graphite, against 86 K. Temperatures outside 50 to 650 °C count as those ends, and without graphite 9 of the 15 precursors didn't decompose below 650 °C. Most of the processes that grew the metal burn the ligands of Ru, Rh or Ir, and none confirms the model's growth from a chloride, or of a silicide or an aluminide. The model also missed our pass mark on published processes for Co, Cu, Ni, Pt, W and four nitrides, with no silicide or aluminide among them. They were listed beforehand, but the model was then changed after runs on closely related cycles, and a few weren't calculated. In rev-vdW-DF2 it grew the metal in 13 of 15 that did (7 if every adsorbate crowds every other, and 4 in RPBE), though two of those were only a Cu precursor's own decomposition. The count stayed at 13 until more of nitrogen's steps were added, which made it 14, but that came after these results had been seen, so the gain is no test. It grew the metal in just 2 of 12 more that had been set aside as poorer tests. It grew a conducting nitride in 2 of 10 that did, and only from 450 °C. Of 28 that gave an oxide, another nitride or nothing, it wrongly grew the conductor in 11 (4 with that crowding), and nothing in 14. With O₂ or O₃ as the only co-reactant, all 12 processes of Co, Cu, Ni and W really gave oxides, but it gave the metal in 7. It was off by a mean 122 K (23% of the absolute temperature; +89 K with its sign) in 11 lowest reported temperatures of growth, most of all on the nitrides, against 79 K for guessing their median. In 11 temperatures of decomposition, many only bounds and none on Cu or Ni, it was off by 264 K (51%; +264 K), or 135 K (26%; +84 K) with graphite, against 66 K. Those figures count as 650 °C the 2 that didn't grow below that, and the 7 that didn't decompose (1 with graphite)."], "members": [{"member": "Al(C2H5)3", "note": "As the precursor lands, a ligand already lets go of much of its hold on the metal, so its binding includes that, and its first barriers aren't those of the whole molecule. Whether a search finds such a form is partly chance, and can make similar precursors' binding differ by over 2 eV. The precursor's carbon has no sink in the model's main runs, so any that stays shuts the face, and limits the growth by assumption. A lack of deposition by the precursor alone, or a window's upper end, is therefore no sign that it's stable. In the other limit, if its carbon can also become graphite with no barrier, which may be too easy, the precursor alone still stops up to 650 °C in rev-vdW-DF2. Other residues, or fragments that don't reach bare C, can still shut the face, so that is no sign of stability either. Near or below the simulated amounts of O*, DFT's layers rebuild the face or react, so their saturation is unsure, and a real face may go on reacting.", "rev-vdW-DF2": 0.0, "r²SCAN+rVV10": 0.0, "optB88-vdW": 0.0, "RPBE": 0.0}, {"member": "Al(CH3)2Cl and then H2", "note": "As the precursor lands, a ligand already lets go of much of its hold on the metal, so its binding includes that, and its first barriers aren't those of the whole molecule. Whether a search finds such a form is partly chance, and can make similar precursors' binding differ by over 2 eV. The precursor's carbon has no sink in the model's main runs, so any that stays shuts the face, and limits the growth by assumption. A lack of deposition by the precursor alone, or a window's upper end, is therefore no sign that it's stable. In the other limit, if its carbon can also become graphite with no barrier, which may be too easy, the precursor alone still stops up to 650 °C in rev-vdW-DF2. Other residues, or fragments that don't reach bare C, can still shut the face, so that is no sign of stability either. At 200 °C in rev-vdW-DF2 the cycles don't settle, but swing, and their mean is given. Such swings need the model's uniform layer, and may not be real. Near or below the simulated amounts of Cu* and O*, DFT's layers rebuild the face or react, so their saturation is unsure, and a real face may go on reacting.", "rev-vdW-DF2": 0.0, "r²SCAN+rVV10": 0.0, "optB88-vdW": 0.0, "RPBE": 0.0}, {"member": "Al(CH3)3", "note": "As the precursor lands, a ligand already lets go of much of its hold on the metal, so its binding includes that, and its first barriers aren't those of the whole molecule. Whether a search finds such a form is partly chance, and can make similar precursors' binding differ by over 2 eV. The precursor's carbon has no sink in the model's main runs, so any that stays shuts the face, and limits the growth by assumption. A lack of deposition by the precursor alone, or a window's upper end, is therefore no sign that it's stable. In the other limit, if its carbon can also become graphite with no barrier, which may be too easy, the precursor alone still stops up to 650 °C in rev-vdW-DF2. Other residues, or fragments that don't reach bare C, can still shut the face, so that is no sign of stability either. Near or below the simulated amounts of O*, DFT's layers rebuild the face or react, so their saturation is unsure, and a real face may go on reacting.", "rev-vdW-DF2": 0.0, "r²SCAN+rVV10": 0.0, "optB88-vdW": 0.0, "RPBE": 0.0}, {"member": "Al(CH3)3 and then H2", "note": "As the precursor lands, a ligand already lets go of much of its hold on the metal, so its binding includes that, and its first barriers aren't those of the whole molecule. Whether a search finds such a form is partly chance, and can make similar precursors' binding differ by over 2 eV. The precursor's carbon has no sink in the model's main runs, so any that stays shuts the face, and limits the growth by assumption. A lack of deposition by the precursor alone, or a window's upper end, is therefore no sign that it's stable. In the other limit, if its carbon can also become graphite with no barrier, which may be too easy, the precursor alone still stops up to 650 °C in rev-vdW-DF2. Other residues, or fragments that don't reach bare C, can still shut the face, so that is no sign of stability either. At 225 °C in optB88-vdW the cycles don't settle, but swing, and their mean is given. Such swings need the model's uniform layer, and may not be real. Near or below the simulated amounts of O*, DFT's layers rebuild the face or react, so their saturation is unsure, and a real face may go on reacting.", "rev-vdW-DF2": 0.0, "r²SCAN+rVV10": 0.0, "optB88-vdW": 0.0, "RPBE": 0.0}, {"member": "Al(CH3CH(CH2)CH3)3", "note": "As the precursor lands, a ligand already lets go of much of its hold on the metal, so its binding includes that, and its first barriers aren't those of the whole molecule. Whether a search finds such a form is partly chance, and can make similar precursors' binding differ by over 2 eV. The precursor's carbon has no sink in the model's main runs, so any that stays shuts the face, and limits the growth by assumption. A lack of deposition by the precursor alone, or a window's upper end, is therefore no sign that it's stable. In the other limit, if its carbon can also become graphite with no barrier, which may be too easy, the precursor alone still stops up to 650 °C in rev-vdW-DF2. Other residues, or fragments that don't reach bare C, can still shut the face, so that is no sign of stability either. Near or below the simulated amounts of O*, DFT's layers rebuild the face or react, so their saturation is unsure, and a real face may go on reacting.", "rev-vdW-DF2": 0.0, "r²SCAN+rVV10": 0.0, "optB88-vdW": 0.0, "RPBE": 0.0}, {"member": "Al(N(CH3)2)3 and then H2", "note": "As the precursor lands, a ligand already lets go of much of its hold on the metal, so its binding includes that, and its first barriers aren't those of the whole molecule. Whether a search finds such a form is partly chance, and can make similar precursors' binding differ by over 2 eV. The precursor's carbon has no sink in the model's main runs, so any that stays shuts the face, and limits the growth by assumption. A lack of deposition by the precursor alone, or a window's upper end, is therefore no sign that it's stable. In the other limit, if its carbon can also become graphite with no barrier, which may be too easy, the precursor alone still stops up to 650 °C in rev-vdW-DF2. Other residues, or fragments that don't reach bare C, can still shut the face, so that is no sign of stability either. Near or below the simulated amounts of O*, DFT's layers rebuild the face or react, so their saturation is unsure, and a real face may go on reacting.", "rev-vdW-DF2": 0.0, "r²SCAN+rVV10": 0.0, "optB88-vdW": 0.0, "RPBE": 0.0}, {"member": "AlCl3 and then H2", "note": "As the precursor lands, a ligand already lets go of much of its hold on the metal, so its binding includes that, and its first barriers aren't those of the whole molecule. Whether a search finds such a form is partly chance, and can make similar precursors' binding differ by over 2 eV. The precursor's carbon has no sink in the model's main runs, so any that stays shuts the face, and limits the growth by assumption. A lack of deposition by the precursor alone, or a window's upper end, is therefore no sign that it's stable. In the other limit, if its carbon can also become graphite with no barrier, which may be too easy, the precursor alone still stops up to 650 °C in rev-vdW-DF2. Other residues, or fragments that don't reach bare C, can still shut the face, so that is no sign of stability either. At 200 °C in optB88-vdW the cycles don't settle, but swing, and their mean is given. Such swings need the model's uniform layer, and may not be real. Near or below the simulated amounts of Cu* and O*, DFT's layers rebuild the face or react, so their saturation is unsure, and a real face may go on reacting.", "rev-vdW-DF2": 0.0, "r²SCAN+rVV10": 0.0, "optB88-vdW": 0.0, "RPBE": 0.0}, {"member": "AlH(CH3)2", "note": "As the precursor lands, a ligand already lets go of much of its hold on the metal, so its binding includes that, and its first barriers aren't those of the whole molecule. Whether a search finds such a form is partly chance, and can make similar precursors' binding differ by over 2 eV. The precursor's carbon has no sink in the model's main runs, so any that stays shuts the face, and limits the growth by assumption. A lack of deposition by the precursor alone, or a window's upper end, is therefore no sign that it's stable. In the other limit, if its carbon can also become graphite with no barrier, which may be too easy, the precursor alone still stops up to 650 °C in rev-vdW-DF2. Other residues, or fragments that don't reach bare C, can still shut the face, so that is no sign of stability either. Near or below the simulated amounts of O*, DFT's layers rebuild the face or react, so their saturation is unsure, and a real face may go on reacting.", "rev-vdW-DF2": 0.0, "r²SCAN+rVV10": 0.0, "optB88-vdW": 0.0, "RPBE": 0.0}, {"member": "AlH3(N(CH3)3)", "note": "As the precursor lands, a ligand already lets go of much of its hold on the metal, so its binding includes that, and its first barriers aren't those of the whole molecule. Whether a search finds such a form is partly chance, and can make similar precursors' binding differ by over 2 eV. The precursor's carbon has no sink in the model's main runs, so any that stays shuts the face, and limits the growth by assumption. A lack of deposition by the precursor alone, or a window's upper end, is therefore no sign that it's stable. In the other limit, if its carbon can also become graphite with no barrier, which may be too easy, the precursor alone still stops up to 650 °C in rev-vdW-DF2. Other residues, or fragments that don't reach bare C, can still shut the face, so that is no sign of stability either. Near or below the simulated amounts of O*, DFT's layers rebuild the face or react, so their saturation is unsure, and a real face may go on reacting.", "rev-vdW-DF2": 0.0, "r²SCAN+rVV10": 0.0, "optB88-vdW": 0.0, "RPBE": 0.0}, {"member": "AlI3 and then H2", "note": "As the precursor lands, a ligand already lets go of much of its hold on the metal, so its binding includes that, and its first barriers aren't those of the whole molecule. Whether a search finds such a form is partly chance, and can make similar precursors' binding differ by over 2 eV. The precursor's carbon has no sink in the model's main runs, so any that stays shuts the face, and limits the growth by assumption. A lack of deposition by the precursor alone, or a window's upper end, is therefore no sign that it's stable. In the other limit, if its carbon can also become graphite with no barrier, which may be too easy, the precursor alone still stops up to 650 °C in rev-vdW-DF2. Other residues, or fragments that don't reach bare C, can still shut the face, so that is no sign of stability either. At 225 °C in optB88-vdW the cycles don't settle, but swing, and their mean is given. Such swings need the model's uniform layer, and may not be real. Up to 400 °C the film is etched as CuI in only some functionals (350 to 400 °C in RPBE), so that may be their error. At 350 °C that gas's vapour pressure is about 1e-5 Pa in rev-vdW-DF2, 1e-9 Pa in r²SCAN+rVV10, 1e-6 Pa in optB88-vdW and 1e2 Pa in RPBE. Near or below the simulated amounts of Cu* and O*, DFT's layers rebuild the face or react, so their saturation is unsure, and a real face may go on reacting.", "rev-vdW-DF2": 0.0, "r²SCAN+rVV10": 0.0, "optB88-vdW": 0.0, "RPBE": 0.0}], "agreement": {"margin": 25.0, "all methods but RPBE": {"on_each_member's_sign": {"agree": 0, "disagree": 0, "too_close_to_tell": 10}, "on_each_pair's_order": {"agree": 0, "disagree": 0, "too_close_to_tell": 45}}, "all methods": {"on_each_member's_sign": {"agree": 0, "disagree": 0, "too_close_to_tell": 10}, "on_each_pair's_order": {"agree": 0, "disagree": 0, "too_close_to_tell": 45}}, "r²SCAN+rVV10 against rev-vdW-DF2": {"on_each_member's_sign": {"agree": 0, "disagree": 0, "too_close_to_tell": 10}, "on_each_pair's_order": {"agree": 0, "disagree": 0, "too_close_to_tell": 45}, "mean_difference": 0.0, "mean_absolute_difference_as_percent_of_the_mean_size": null, "mean_absolute_difference_in_changes_between_members_as_percent_of_their_mean_size": null}, "optB88-vdW against rev-vdW-DF2": {"on_each_member's_sign": {"agree": 0, "disagree": 0, "too_close_to_tell": 10}, "on_each_pair's_order": {"agree": 0, "disagree": 0, "too_close_to_tell": 45}, "mean_difference": 0.0, "mean_absolute_difference_as_percent_of_the_mean_size": null, "mean_absolute_difference_in_changes_between_members_as_percent_of_their_mean_size": null}, "RPBE against rev-vdW-DF2": {"on_each_member's_sign": {"agree": 0, "disagree": 0, "too_close_to_tell": 10}, "on_each_pair's_order": {"agree": 0, "disagree": 0, "too_close_to_tell": 45}, "mean_difference": 0.0, "mean_absolute_difference_as_percent_of_the_mean_size": null, "mean_absolute_difference_in_changes_between_members_as_percent_of_their_mean_size": null}}}]}